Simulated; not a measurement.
{"formula": "Sr3ScZn4", "space_group": "P4/mmm", "property": "plasma frequency and Fermi velocity", "method": {"name": "r²SCAN", "program": "The DFT code and BoltzTraP2 26.3.1", "known_error": "In our tests on 28 metals, its plasma frequencies missed the measured ones by 13% in the median and were mostly too high, most of all in the magnets Fe and FeSn, at 1.7 and 2.6 times the measured."}, "notes": ["BoltzTraP2 interpolated the bands from 255 irreducible k-points. The sums over the Fermi surface are at 300 K, without spin–orbit coupling. The plasma frequency is Drude's, unscreened. All electrons are taken to have one mean free path λ, which isn't calculated. Correlations that make electrons heavier are left out."], "structure": {"cell": {"a": 3.701, "c": 15.139}, "sites": [["Sr", "1a", 0, 0, 0], ["Sr", "2g", 0, 0, 0.2665], ["Sc", "1b", 0, 0, 0.5], ["Zn", "2h", 0.5, 0.5, 0.1318], ["Zn", "2h", 0.5, 0.5, 0.4113]], "relaxed_in": "r²SCAN", "starting_structure": "a guess, made by putting other elements into a known structure and scaling its cell"}, "values": {"plasma_frequency_eV": 3.65, "rms_fermi_velocity_1e5_m_per_s": 4.52, "resistivity_times_mean_free_path_1e-16_ohm_m2": 18.4, "lowest_plasma_frequency_eV": 1.68, "highest_plasma_frequency_eV": 4.31, "resistivity_times_mean_free_path_along_best_axis_1e-16_ohm_m2": 13.5, "resistivity_times_mean_free_path_along_worst_axis_1e-16_ohm_m2": 66.9}, "ground_state": {"method": "r²SCAN", "program": "dft", "energy_above_hull_meV_per_atom": 100, "magnetic_order": "none"}, "notes_on_the_results": {"notes": ["The plasma frequency is 4.31 eV in the ab plane and 1.68 along c, with a root mean square of 3.65. On their own k-mesh, these sums have 0.65 states per eV and atom at the Fermi level.", "The resistivity times λ is 13.5 × 10⁻¹⁶ Ω m² in the ab plane and 66.9 along c, with a harmonic mean of 18.4."]}, "run_times": {"this_property": ["r²SCAN single point with band energies, 2 runs (8 atoms, 256 k-points): 13 s (bands at 45 k-points) and 19 s (bands at 110 k-points) on 4 vCPUs (AMD EPYC).", "r²SCAN single point with band energies, 3 runs (8 atoms, 256 k-points): from 10 s (bands at 255 k-points) to 15 s (bands at 320 k-points) on 16 vCPUs (AMD EPYC), summing to 37 s.", "BoltzTraP2, band interpolation and Boltzmann transport, 3 runs (8 atoms, 8 bands): from 6 s (45 irreducible k-points) to 7 s (255 irreducible k-points) on 4 vCPUs (AMD EPYC), summing to 20 s.", "Together these used 13 vCPU-minutes."]}}